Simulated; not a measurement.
{"formula": "YZn3N3", "space_group": "P6_3/mmc", "property": "Seebeck coefficient against doping and temperature", "of": {"carriers": "holes"}, "method": {"name": "Boltzmann equation at a constant relaxation time, on HSE06's bands with spin–orbit coupling, as our own script fitted them to its levels and r²SCAN's", "program": "The DFT code and BoltzTraP2 26.3.1", "known_error": "In our tests on 16 doped crystals with gaps under 1 eV in r²SCAN, it missed 66 measured coefficients by 20 μV/K in the median, and nine in ten by under 70. Our checks add no k-points between the lines that a note describes, so a value can occasionally be off by several times what they show, above all where many bands cross near an edge, as in a supercell."}, "notes": ["Each mass is that of one parabolic band with as many holes and the same conductivity or Seebeck coefficient.", "The values without an axis are for grains of all orientations side by side.", "While one sign of carrier conducts, the coefficient depends on how the relaxation time changes with energy, and not on its length. The second set of values has scattering in proportion to the density of states, which in doped crystals missed measurements by more, nearly always falling short, and sometimes had the wrong sign.", "The highest power factor is sought among the dopings of 10¹⁷ to 10²¹ per cm³ that give the coefficient the carriers' own sign, and leave the Fermi level within 0.5 eV of the gap.", "Doping only moves the Fermi level in the static crystal's bands, which is crude at 10²¹ per cm³. Phonon drag and polarons are left out, and whether the crystal can be so doped or so heated isn't calculated."], "values": {"net_doping_per_cm3": [1e+18, 1e+19, 1e+20, 1e+21], "seebeck_coefficient_microvolt_per_K": {"300 K": [547, 351, 172, 40], "600 K": [641, 443, 249, 75], "900 K": [684, 486, 289, 101]}, "seebeck_coefficient_with_scattering_by_density_of_states_microvolt_per_K": {"300 K": [477, 284, 121, 32], "600 K": [589, 392, 207, 59], "900 K": [644, 447, 253, 78]}, "seebeck_coefficient_by_axis_microvolt_per_K": {"a": {"300 K": [552, 356, 177, 42], "600 K": [646, 448, 254, 76], "900 K": [688, 490, 292, 102]}, "c": {"300 K": [514, 317, null, null], "600 K": [null, null, null, null], "900 K": [null, null, null, null]}}, "conductivity_over_relaxation_time_1e18_per_ohm_m_s": {"300 K": [0.031, 0.31, 3.0, 29], "600 K": [0.03, 0.3, 3.0, 27], "900 K": [0.029, 0.29, 2.8, 26]}, "conductivity_over_relaxation_time_by_axis_1e18_per_ohm_m_s": {"a": {"300 K": [0.04, 0.4, 4.1, 41], "600 K": [0.041, 0.41, 4.1, 40], "900 K": [0.04, 0.4, 4.0, 37]}, "c": {"300 K": [0.011, 0.11, null, null], "600 K": [null, null, null, null], "900 K": [null, null, null, null]}}, "undoped_seebeck_coefficient_microvolt_per_K": {"900 K": -641}, "undoped_seebeck_coefficient_with_scattering_by_density_of_states_microvolt_per_K": {"900 K": -1025}, "undoped_seebeck_coefficient_by_axis_microvolt_per_K": {"a": {"900 K": -486}, "c": {"900 K": -1013}}, "undoped_conductivity_over_relaxation_time_1e18_per_ohm_m_s": {"900 K": 5.7e-05}, "undoped_conductivity_over_relaxation_time_by_axis_1e18_per_ohm_m_s": {"a": {"900 K": 6.1e-05}, "c": {"900 K": 5e-05}}, "undoped_carriers_of_each_sign_per_cm3": {"900 K": 380000000000000.0}, "fermi_level_below_the_valence_band_top_eV": {"300 K": [-0.09, -0.03, 0.04, 0.23], "600 K": [-0.25, -0.13, 0.0, 0.22], "900 K": [-0.42, -0.24, -0.06, 0.21]}, "conductivity_mass_in_electron_masses": {"300 K": [0.92, 0.92, 0.93, 0.99], "600 K": [0.94, 0.94, 0.95, 1.0], "900 K": [0.99, 0.99, 0.99, 1.1]}, "seebeck_mass_in_electron_masses": {"300 K": [1.5, 1.5, 1.6, 1.3], "600 K": [1.6, 1.6, 1.6, 1.3], "900 K": [1.5, 1.5, 1.4, 1.2]}, "highest_power_factor_over_relaxation_time_1e10_W_per_m_K2_s": {"300 K": 9.8, "600 K": 23, "900 K": 33}, "doping_at_that_power_factor_per_cm3": {"300 K": 2e+20, "600 K": 3e+20, "900 K": 4e+20}, "seebeck_coefficient_at_that_power_factor_microvolt_per_K": {"300 K": 121, "600 K": 155, "900 K": 171}, "gap_of_these_bands_eV": 1.84}, "structure": {"cell": {"a": 3.4, "c": 17.219}, "sites": [["Y", "2a", 0, 0, 0], ["Zn", "2c", "1/3", "2/3", 0.25], ["Zn", "4f", "1/3", "2/3", 0.6329], ["N", "2d", "1/3", "2/3", 0.75], ["N", "4f", "1/3", "2/3", 0.0802]], "relaxed_in": "r²SCAN", "starting_structure": "a guess, made by putting other elements into a structure that a learned potential had relaxed, and scaling its cell"}, "ground_state": {"method": "r²SCAN", "program": "dft", "energy_above_hull_meV_per_atom": 0, "magnetic_order": "none"}, "notes_on_the_results": {"notes": ["The bands are r²SCAN's, corrected by a fit to HSE06's own levels at 29 k-points. Near the edges the fit misses a point that is left out of it by about 4 meV, on average.", "The bands have a gap of 1.84 eV, against a gap of 0.93 eV in r²SCAN with spin–orbit coupling.", "The sums count the calculated bands' states within 1.2 eV of the band edges, with BoltzTraP2's limit on the Fermi function's argument (fd._FD_XMAX) set to 60. For the second set, our script finds the mean squared velocity at each energy in bins of 0.005 meV, on up to eight randomly shifted k-meshes.", "BoltzTraP2 interpolated the bands from 71 k-points that symmetry leaves distinct, and misses further points near the edges by about 4 meV. The crystal's lattice planes lie up to 17.2 Å apart, so each k-point near a band edge was put on a line of 12 across the zone, at right angles to those planes. As a check, the sums were repeated with lines of half as many, and with a Fourier series that is smoother from one line to the next, each time with other random shifts. That changes the given tables of Seebeck coefficients and conductivities by 5% or less, with a coefficient's size taken as at least 86 μV/K and at most 500. Any that it changes by over 5%, or doesn't give, is null, as is an axis's coefficient wherever its conductivity is. So is any mass or power factor that rests on one, or itself changes by over 10%, or whose best doping isn't settled.", "The undoped values hang on the gap, and the coefficient above all on the assumption that electrons and holes have the same relaxation time. At 900 K they hold only for a perfect crystal, since a real one's defects can outnumber so few carriers. At 300 and 600 K so few carriers cross the gap that they aren't given.", "The remaining notes are on the crystal's structure and ground state.", "At its size, the gap in r²SCAN is typically 20 to 40% too narrow, by our tests, and can be under half the real one."]}, "run_times": {"this_property": ["r²SCAN+SOC single point with band energies, 5 runs (14 atoms, 162 k-points): from 11 s (bands at 6 k-points) to 35 s (bands at 33 k-points) on 16 vCPUs, summing to 92 s.", "Gaussian-process model of a hybrid's correction to the bands, 3 runs: 1 to 2 s each on 4 vCPUs (AMD EPYC), summing to 5 s.", "HSE06+SOC single point with band energies, 2 runs (14 atoms, 25 k-points, light settings): 60 s (bands at 6 k-points) and 1.7 min (bands at 18 k-points) on 16 vCPUs (AMD EPYC).", "BoltzTraP2, band interpolation and Boltzmann transport, 3 runs (14 atoms, 11 bands): from 22 s (71 irreducible k-points) to 30 s (56 irreducible k-points) on 4 vCPUs (AMD EPYC), summing to 80 s.", "Together these used 74 vCPU-minutes."]}}